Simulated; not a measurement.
{"material": "C2/c Y₂MoO₆(100) on Pm-3m Rb₃AuO(100)", "family": "junctions of semiconductors and insulators", "design": {"substrate": "Rb3AuO", "film": "Y2MoO6", "fit": 1}, "method": "One abrupt interface between two stoichiometric slabs in vacuum, at 0 K, with the film strained to the substrate. Indices are on the axes of each space group's standard setting. Each crystal was relaxed beforehand in r²SCAN+rVV10 in VASP. The learned potential PET-MAD ranked its faces and endings, and with D3 chose the arrangement, and but for magnetic metals and some other magnets set the film's thinning and inner displacements and each slab's far face, which DFT holds as they are. r²SCAN+rVV10 in our DFT code (PAW, 480 eV, dipole correction) relaxed up to 6 Å on each side of the interface, and the same atoms of each slab alone, for up to three pairs of endings. The values are those of the pair with the highest work of separation less the cost of its two cuts, which is the potential's less what the bare slabs gain in DFT. Band edges are those of the unstrained bulk crystals in HSE06, plus any spin–orbit shift from r²SCAN in VASP, lined up by the atoms' potentials in each slab's middle, and followed to the interface along any field there.", "check_against_measurements": {"summary": "The valence offsets were compared with published measurements on 103 pairs, whatever face was measured, and the conduction offsets on 40, many of them derived from measured gaps. They were 0.91 and 0.93 eV off (root mean square). Half of the valence offsets were within 0.38 eV, but 19 missed by over 1 eV, and the worst by 3.9 eV. Sorted afterwards, those with a face that is said to be made neutral by a partly filled plane, or with a warning of a field, did no better than predicting no change, and those with a gap of over 6 eV were about 1.2 eV off. The work and the dipole are unchecked. About a fifth of the library was added after this comparison: most of its magnets, ordered alloys and semimetals, every crystal of over 24 atoms, and those with Pr, Nd or a noble gas.", "properties": {"valence offset": {"bar": "missed, with a mean error in a change of 0.92 eV, against a bar of 0.35 and 1.76 for predicting no change", "least_change_taken_as_resolved": "0.95 eV"}, "conduction offset": {"bar": "missed, with a mean error in a change of 0.70 eV, against a bar of 0.35 and 1.42 for predicting no change", "least_change_taken_as_resolved": "0.95 eV"}}}, "warnings": ["Only those faces of Y₂MoO₆ that have small cells were tried, so it may have one of lower energy.", "Nothing tests how far the two crystals would react in time, or whether this interface could be grown. Other faces, endings or oxygen contents can give very different values."], "caution": "Some of these results are doubtful; see the notes after them.", "substrate": {"formula": "Rb3AuO", "space_group": "Pm-3m", "lattice_lengths_A": [5.462, 5.462, 5.462], "face": "(100)", "cells_in_the_ending": 2, "outer_planes_before_relaxing": "Rb₂O, Rb₂Au₂ at 2.7 Å", "on_the_relaxed_bare_face": "each element's outermost atom lies at a depth of 0.0 Å for Rb, 0.3 Å for O and 2.8 Å for Au", "hse06_gap_eV": 0.97, "r2scan_rvv10_gap_without_spin_orbit_coupling_eV": 0.21, "spin_orbit_coupling_included": true, "bare_ionisation_energy_eV": 2.76, "bare_electron_affinity_eV": 1.79}, "film": {"formula": "Y2MoO6", "space_group": "C2/c", "lattice_lengths_A": [16.307, 10.98, 5.335], "face": "(100)", "cells_in_the_ending": 1, "outer_planes_before_relaxing": "O₄, Y₂Mo₂ at 1.1 Å, O₄ at 2.1 Å, O₄ at 2.5 Å", "on_the_relaxed_bare_face": "each element's outermost atom lies at a depth of 0.0 Å for O, 1.1 Å for Mo and 1.3 Å for Y", "note": "The lattice lengths are the unstrained crystal's, and the bare levels the strained film's.", "hse06_gap_eV": 3.33, "r2scan_rvv10_gap_without_spin_orbit_coupling_eV": 2.3, "spin_orbit_coupling_included": true, "bare_ionisation_energy_eV": 7.04, "bare_electron_affinity_eV": 3.71}, "fit": "1 cell of Y₂MoO₆(100) on 2 of Rb₃AuO(100), with [001] along [001], in 59.7 Å² and 158 atoms; the film is strained by +2.4% and −0.5% in the plane and −0.5% along its normal", "values": {"valence_offset_eV": -2.36, "conduction_offset_eV": -0.01, "work_of_separation_J_per_m2": 1.4, "shortest_distance_across_A": 2.22, "interface_dipole_eV": 1.91, "alignment": "between types I and II, as the two conduction edges are nearly level"}, "standard_errors": {}, "definitions": {"valence_offset_eV": "The film's valence edge less the substrate's.", "conduction_offset_eV": "The film's conduction edge less the substrate's.", "work_of_separation_J_per_m2": "The energy to part the interface into two relaxed slabs, with the film still strained.", "shortest_distance_across_A": "The shortest distance between an atom of the substrate and one of the film.", "interface_dipole_eV": "How far joining raises the film's levels against the substrate's, from where a common vacuum level puts them."}, "search": ["the learned potential PET-MAD, with D3's dispersion, relaxed 32 placings of 2 pairs of endings, and has a work of separation of 1.48 J/m² for this one", "Rb₃AuO(100) is made neutral by a partly filled outer plane, and ends, before relaxing and in 2 cells of its face, in Rb₂O, Rb₂Au₂ at 2.7 Å", "Y₂MoO₆ ends, before relaxing and in one cell of its face, in O₄, Y₂Mo₂ at 1.1 Å, O₄ at 2.1 Å, O₄ at 2.5 Å"], "other_endings": ["in the same DFT with Rb₃AuO ending in RbAu, Rb₄O₂ at 2.7 Å, which ranks 0.65 J/m² behind: valence offset −2.43 eV, conduction offset −0.07 eV, dipole +1.80 eV and work of separation 0.72 J/m², with a bare ionisation energy of 2.81 eV for Rb₃AuO and O–Rb nearest across (its joined cell's furthest atom, of Rb, moved 1.56 Å; less sure, for a field in a slab, charge in r²SCAN's own bands and a rearranged joined cell)"], "bonding": "shortest distance across 2.22 Å (Y–O, the film's atom first); contacts within 1.17 times their covalent radii and 0.7 Å of both atoms' shortest: Y–O 3.4 per nm² at 2.22–2.24 Å, O–Rb 10.1 per nm² at 2.60–3.02 Å", "structure": {"cell_A": [[0.0, 5.462, 0.0], [-10.925, 0.0, 0.0], [0.0, 0.0, 64.8]], "symbols": "Rb Rb O Rb Au Rb Au Rb Rb O Rb Rb O Rb Au Rb Au Rb Rb O Rb Rb O Rb Au Rb Au Rb Rb O Rb Rb O Rb Au Rb Au Rb Rb O Rb Rb O Rb Au Rb Au Rb Rb O O O O O Y Y Mo Mo O O O O O O O O Y Y Y Y O O O O O O O O Mo Mo Y Y O O O O O O O O Y Y Mo Mo O O O O O O O O Y Y Y Y O O O O O O O O Mo Mo Y Y O O O O O O O O Y Y Mo Mo O O O O O O O O Y Y Y Y O O O O O O O O Mo Mo Y Y O O O O", "substrate_atoms": 50, "positions_from_the_learned_potential_A": [[-0.21, 2.74, 7.39], [-3.39, 0.0, 6.89], [-2.64, 2.72, 7.22], [-3.41, 2.73, 9.74], [-10.71, 0.01, 9.75], [-7.95, 2.74, 9.81], [-5.61, 0.01, 10.15], [-0.02, 2.73, 12.26], [-2.6, 0.0, 12.35], [-2.74, 2.74, 12.42], [-5.45, 2.73, 12.72], [-8.26, 0.0, 12.54], [-8.17, 2.74, 12.36], [-2.73, 2.73, 15.16], [0.0, 0.0, 15.16], [-8.19, 2.73, 15.16], [-5.46, 0.0, 15.16], [0.0, 2.73, 17.89], [-2.73, 0.0, 17.89], [-2.73, 2.73, 17.89], [-5.46, 2.73, 17.89], [-8.19, 0.0, 17.89], [-8.19, 2.73, 17.89], [-2.73, 2.73, 20.63], [0.0, 0.0, 20.63], [-8.19, 2.73, 20.63], [-5.46, 0.0, 20.63], [0.0, 2.73, 23.36], [-2.73, 0.0, 23.36], [-2.73, 2.73, 23.36], [-5.46, 2.73, 23.36], [-8.19, 0.0, 23.36], [-8.19, 2.73, 23.36], [-2.73, 2.73, 26.09], [0.0, 0.0, 26.09], [-8.19, 2.73, 26.09], [-5.46, 0.0, 26.09], [-0.06, 2.68, 28.79], [-2.73, 5.43, 29.4], [-2.73, 2.71, 28.81], [-5.38, 2.72, 28.82], [-8.18, 0.0, 28.55], [-8.18, 2.74, 28.79], [-0.74, 2.38, 33.35], [-10.5, 5.38, 31.19], [-8.18, 2.76, 31.32], [-5.91, 0.05, 31.28], [-4.76, 2.79, 33.33], [-8.39, 5.45, 33.89], [-6.89, 3.57, 34.94], [-2.09, 1.84, 57.91], [-1.07, 4.56, 57.91], [-4.21, 3.58, 57.8], [-9.88, 0.84, 57.8], [-5.56, 5.01, 56.61], [-8.53, 2.28, 56.61], [-3.09, 2.6, 56.78], [-0.07, 5.33, 56.79], [-4.03, 1.21, 56.0], [-10.06, 3.94, 56.0], [-6.89, 1.08, 55.79], [-7.2, 3.81, 55.79], [-1.97, 3.37, 55.54], [-1.18, 0.64, 55.54], [-4.51, 3.98, 55.18], [-9.58, 1.24, 55.18], [-8.26, 5.16, 54.23], [-5.83, 2.43, 54.24], [-2.95, 5.19, 54.28], [-0.2, 2.46, 54.28], [-9.62, 3.7, 53.14], [-4.46, 0.98, 53.14], [-1.25, 4.27, 53.01], [-1.91, 1.54, 53.02], [-7.24, 1.11, 52.86], [-6.85, 3.84, 52.86], [-10.11, 0.83, 52.66], [-3.98, 3.59, 52.65], [-0.03, 4.91, 51.86], [-3.12, 2.19, 51.88], [-8.29, 2.6, 51.64], [-5.78, 5.33, 51.65], [-10.25, 3.68, 50.7], [-3.8, 0.97, 50.7], [-1.03, 0.28, 50.62], [-2.13, 3.01, 50.62], [-7.59, 4.45, 50.18], [-6.49, 1.71, 50.17], [-9.3, 1.04, 50.1], [-4.82, 3.76, 50.09], [-0.32, 2.12, 49.15], [-2.83, 4.86, 49.15], [-8.59, 5.28, 48.93], [-5.49, 2.53, 48.92], [-9.43, 3.89, 48.14], [-4.63, 1.14, 48.15], [-1.36, 3.62, 47.96], [-1.78, 0.88, 47.96], [-7.38, 0.44, 47.77], [-6.7, 3.18, 47.78], [-9.93, 1.04, 47.67], [-4.14, 3.76, 47.68], [-2.76, 2.3, 46.55], [-0.39, 5.04, 46.55], [-8.51, 2.31, 46.54], [-5.56, 5.03, 46.55], [-4.15, 0.84, 45.42], [-9.93, 3.58, 45.42], [-6.69, 1.44, 45.32], [-7.38, 4.15, 45.32], [-1.79, 3.72, 45.13], [-1.37, 1.0, 45.13], [-4.65, 3.44, 44.96], [-9.44, 0.74, 44.94], [-5.49, 2.06, 44.16], [-8.59, 4.8, 44.18], [-2.83, 5.21, 43.94], [-0.32, 2.48, 43.95], [-4.78, 0.83, 43.0], [-9.26, 3.58, 43.0], [-6.49, 2.89, 42.92], [-7.59, 0.16, 42.92], [-2.13, 1.6, 42.48], [-1.03, 4.32, 42.47], [-3.84, 3.65, 42.4], [-10.28, 0.91, 42.39], [-5.78, 4.74, 41.45], [-8.29, 2.01, 41.45], [-3.13, 2.43, 41.23], [-0.03, 5.14, 41.22], [-3.99, 1.05, 40.46], [-10.07, 3.8, 40.44], [-6.86, 0.75, 40.23], [-7.24, 3.5, 40.34], [-1.9, 3.03, 40.05], [-1.24, 0.3, 40.05], [-4.44, 3.64, 39.97], [-9.64, 0.97, 39.9], [-8.26, 4.9, 38.93], [-5.77, 2.14, 38.93], [-2.97, 4.86, 38.82], [-0.16, 2.18, 38.73], [-9.66, 3.53, 37.75], [-4.45, 0.62, 37.81], [-1.27, 4.0, 37.44], [-1.95, 1.22, 37.44], [-7.23, 0.79, 37.22], [-6.89, 3.57, 37.72], [-10.07, 0.71, 36.89], [-4.17, 3.24, 37.21], [-0.05, 4.71, 36.29], [-3.32, 1.83, 36.41], [-8.23, 2.54, 36.4], [-5.75, 4.85, 36.42], [-9.99, 3.6, 35.18], [-4.31, 0.8, 35.26], [-0.97, 5.4, 34.99], [-2.57, 2.74, 35.13]], "relaxed_positions_A": [[-0.21, 2.74, 7.39], [-3.39, 0.0, 6.89], [-2.64, 2.72, 7.22], [-3.41, 2.73, 9.74], [-10.71, 0.01, 9.75], [-7.95, 2.74, 9.81], [-5.61, 0.01, 10.15], [-0.02, 2.73, 12.26], [-2.6, 0.0, 12.35], [-2.74, 2.74, 12.42], [-5.45, 2.73, 12.72], [-8.26, 0.0, 12.54], [-8.17, 2.74, 12.36], [-2.73, 2.73, 15.16], [0.0, 0.0, 15.16], [-8.19, 2.73, 15.16], [-5.46, 0.0, 15.16], [0.0, 2.73, 17.89], [-2.73, 0.0, 17.89], [-2.73, 2.73, 17.89], [-5.46, 2.73, 17.89], [-8.19, 0.0, 17.89], [-8.19, 2.73, 17.89], [-2.73, 2.73, 20.63], [0.0, 0.0, 20.63], [-8.19, 2.73, 20.63], [-5.46, 0.0, 20.63], [0.0, 2.73, 23.36], [-2.73, 0.0, 23.36], [-2.73, 2.73, 23.36], [-5.46, 2.73, 23.36], [-8.19, 0.0, 23.36], [-8.19, 2.73, 23.36], [-2.73, 2.73, 26.09], [0.0, 0.0, 26.09], [-8.19, 2.73, 26.09], [-5.46, 0.0, 26.09], [-0.08, 2.69, 28.74], [-2.74, 5.44, 29.43], [-2.73, 2.72, 28.83], [-5.38, 2.73, 28.77], [-8.18, 0.0, 28.52], [-8.18, 2.74, 28.8], [-0.73, 2.43, 33.3], [-10.5, 5.37, 31.19], [-8.19, 2.74, 31.28], [-5.93, 0.05, 31.29], [-4.77, 2.79, 33.28], [-8.38, 5.44, 33.83], [-6.89, 3.57, 34.96], [-2.09, 1.83, 57.89], [-1.07, 4.56, 57.89], [-4.21, 3.58, 57.78], [-9.88, 0.84, 57.78], [-5.56, 5.01, 56.59], [-8.53, 2.28, 56.6], [-3.09, 2.6, 56.77], [-0.07, 5.33, 56.77], [-4.03, 1.21, 55.98], [-10.06, 3.94, 55.98], [-6.89, 1.08, 55.78], [-7.2, 3.81, 55.78], [-1.98, 3.37, 55.53], [-1.19, 0.63, 55.53], [-4.51, 3.98, 55.16], [-9.58, 1.24, 55.17], [-8.26, 5.16, 54.22], [-5.83, 2.43, 54.22], [-2.95, 5.19, 54.26], [-0.2, 2.46, 54.27], [-9.62, 3.7, 53.13], [-4.46, 0.98, 53.12], [-1.25, 4.26, 52.99], [-1.91, 1.54, 53.0], [-7.24, 1.11, 52.84], [-6.85, 3.84, 52.84], [-10.11, 0.83, 52.64], [-3.98, 3.59, 52.63], [-0.03, 4.91, 51.85], [-3.12, 2.19, 51.86], [-8.29, 2.6, 51.63], [-5.79, 5.33, 51.63], [-10.25, 3.68, 50.69], [-3.8, 0.96, 50.69], [-1.03, 0.28, 50.61], [-2.13, 3.01, 50.61], [-7.59, 4.45, 50.16], [-6.49, 1.7, 50.16], [-9.3, 1.04, 50.08], [-4.82, 3.76, 50.08], [-0.32, 2.12, 49.14], [-2.83, 4.86, 49.14], [-8.59, 5.28, 48.92], [-5.5, 2.53, 48.91], [-9.43, 3.89, 48.13], [-4.63, 1.14, 48.14], [-1.37, 3.62, 47.95], [-1.78, 0.88, 47.95], [-7.38, 0.44, 47.76], [-6.7, 3.18, 47.76], [-9.93, 1.04, 47.66], [-4.14, 3.76, 47.66], [-2.76, 2.3, 46.53], [-0.39, 5.04, 46.53], [-8.52, 2.31, 46.53], [-5.56, 5.03, 46.53], [-4.15, 0.84, 45.41], [-9.94, 3.58, 45.4], [-6.69, 1.43, 45.31], [-7.38, 4.15, 45.31], [-1.79, 3.72, 45.12], [-1.37, 0.99, 45.12], [-4.65, 3.44, 44.94], [-9.44, 0.74, 44.93], [-5.49, 2.06, 44.15], [-8.59, 4.8, 44.16], [-2.83, 5.21, 43.93], [-0.32, 2.48, 43.93], [-4.79, 0.83, 42.98], [-9.26, 3.58, 42.98], [-6.49, 2.89, 42.9], [-7.6, 0.16, 42.9], [-2.13, 1.6, 42.46], [-1.03, 4.32, 42.46], [-3.84, 3.65, 42.38], [-10.28, 0.91, 42.38], [-5.79, 4.74, 41.44], [-8.29, 2.01, 41.44], [-3.13, 2.43, 41.21], [-0.03, 5.14, 41.21], [-3.99, 1.04, 40.46], [-10.06, 3.79, 40.44], [-6.86, 0.75, 40.23], [-7.24, 3.5, 40.34], [-1.9, 3.03, 40.04], [-1.24, 0.3, 40.03], [-4.44, 3.64, 39.96], [-9.65, 0.97, 39.9], [-8.26, 4.91, 38.92], [-5.77, 2.13, 38.91], [-2.97, 4.85, 38.8], [-0.16, 2.17, 38.71], [-9.66, 3.53, 37.75], [-4.46, 0.61, 37.81], [-1.27, 3.98, 37.44], [-1.96, 1.21, 37.44], [-7.23, 0.8, 37.24], [-6.89, 3.58, 37.72], [-10.08, 0.7, 36.93], [-4.18, 3.23, 37.2], [-0.05, 4.71, 36.3], [-3.32, 1.82, 36.4], [-8.23, 2.55, 36.39], [-5.76, 4.85, 36.41], [-9.98, 3.62, 35.2], [-4.31, 0.8, 35.26], [-0.96, 5.42, 35.01], [-2.56, 2.73, 35.12]], "largest_force_eV_per_A": 0.023}, "notes_on_the_results": {"warnings": ["The slab of Rb₃AuO carries a field, by which its levels are put 0.14 eV higher at the interface than in its middle. The values are less sure for that.", "Rb₃AuO's bare levels, and so the dipole, are those of its partly filled plane, and may be far from a real surface's. So may the line-up, where the crystals hardly bond.", "The joined cell has rearranged, moving an atom of Rb in Rb₃AuO by 2.7 Å, and another search could end elsewhere.", "The crystals have begun to react or mix, and the values include that. These atoms have lost at least half of their shortest bonds to their own crystal, and are bonded to the other: 2 Rb of Rb₃AuO (from O to O) and 1 O of Rb₃AuO (from Rb to Y)."]}, "run_times": ["structure search with the learned potential PET-MAD and D3 (158 atoms): 586 s on 16 vCPUs (AMD EPYC).", "r²SCAN+rVV10 potentials and edges of a bulk crystal in our DFT code, 2 runs (5 to 36 atoms): 10 to 29 s each on 16 vCPUs (Intel Xeon).", "HSE06 band edges of a bulk crystal in our DFT code (5 atoms): 9 s on 16 vCPUs (AMD EPYC).", "HSE06 band edges of a bulk crystal in our DFT code (36 atoms): 14 s on 60 vCPUs (AMD EPYC).", "r²SCAN+rVV10 relaxation of a slab in our DFT code, 5 runs (50 to 158 atoms): 71 to 1,168 s each on 16 vCPUs (AMD EPYC, Intel Xeon).", "r²SCAN+rVV10 single point of a slab in our DFT code, 5 runs (50 to 158 atoms): 31 to 202 s each on 16 vCPUs (AMD EPYC)."]}